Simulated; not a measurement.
{"material": "amorphous Si₃₆La₃₂Sc₂₂Ta₁₀ oxide", "family": "silicate, aluminate and oxynitride glasses", "design": {"Al": 0, "Mg": 0, "Sr": 0, "La": 32, "Y": 0, "Sc": 22, "Ta": 10, "Ti": 0, "nitrogen": 0}, "nominal_atomic_percent": {"Si": 12.95, "La": 11.51, "Sc": 7.91, "Ta": 3.6, "O": 64.03}, "method": "One small cell of this glass, which a learned potential quenched from the melt. r²SCAN in the DFT code relaxed the atoms without spin, in a cell whose volume the potential had set, and HSE06 was run on the result. A gap lies between a cell's highest filled and lowest empty levels at Γ, so tail and defect states count. The formation energy is from the elements' crystals and O₂ and N₂ molecules, with no correction. The quench is many orders of magnitude faster than any real melt's, and the glass has no hydrogen or pores, so a deposited film may be denser or lighter. This composition may crystallise or unmix when it is really melted.", "check_against_measurements": "None of these values has been checked against measurements.", "atoms_in_the_cell": {"La": 9, "O": 50, "Sc": 6, "Si": 10, "Ta": 3}, "shows_crystalline_order": false, "formation_energy_ev_per_atom": -3.376, "r2scan_gap_ev": 4.359, "hse06_gap_ev": 5.534, "relaxation": {"converged": true, "steps": 7, "energy_change_ev": -0.179, "largest_force_left_ev_per_angstrom": 0.05}, "structure_from_the_learned_potential": {"cubic_cell_side_angstrom": 10.298, "positions_angstrom": {"La": [[10.002, 2.611, 7.92], [7.387, 4.988, 9.661], [7.426, 4.945, 5.693], [0.21, 6.848, 8.05], [3.786, 4.177, 7.4], [8.649, 1.673, 4.124], [2.621, 8.057, 2.291], [6.095, 8.361, 4.119], [5.016, 0.528, 1.295]], "O": [[5.132, 1.655, 7.559], [2.074, 3.099, 3.599], [4.33, 9.709, 5.727], [1.499, 2.727, 0.711], [8.863, 5.111, 7.717], [6.314, 0.504, 4.069], [0.932, 5.611, 2.344], [1.34, 9.799, 1.139], [7.18, 7.451, 9.764], [6.777, 2.267, 1.4], [7.602, 2.052, 8.759], [6.86, 9.85, 6.592], [4.763, 8.802, 2.331], [9.293, 0.798, 6.649], [2.769, 6.566, 7.751], [3.663, 7.38, 4.743], [4.646, 2.976, 2.649], [7.11, 3.667, 3.644], [2.056, 2.644, 8.315], [2.095, 5.288, 5.048], [0.615, 0.436, 4.172], [10.001, 0.587, 9.584], [0.475, 8.205, 3.423], [4.05, 2.159, 5.109], [9.38, 5.746, 4.251], [9.222, 3.277, 10.242], [9.343, 0.924, 2.049], [6.591, 7.077, 6.146], [8.694, 8.511, 7.639], [1.155, 8.635, 9.031], [0.932, 5.183, 9.678], [6.17, 4.026, 7.734], [4.693, 4.972, 5.3], [9.462, 8.477, 0.408], [3.129, 0.905, 2.861], [4.49, 8.352, 8.219], [7.161, 9.92, 0.394], [10.022, 3.408, 5.445], [3.695, 5.75, 2.806], [8.996, 5.637, 1.032], [4.927, 5.858, 9.1], [3.714, 3.706, 9.959], [8.936, 9.187, 5.029], [10.073, 3.329, 2.688], [1.152, 8.667, 5.945], [7.028, 2.296, 6.082], [3.405, 1.082, 10.14], [7.668, 7.915, 2.173], [3.276, 7.071, 0.197], [6.021, 4.788, 1.386]], "Sc": [[3.08, 8.313, 6.457], [4.144, 5.256, 0.839], [6.566, 8.1, 7.823], [9.458, 6.883, 2.581], [1.041, 1.232, 2.26], [8.384, 1.348, 0.364]], "Si": [[0.293, 9.231, 4.671], [3.462, 2.312, 3.595], [7.81, 8.442, 0.611], [8.522, 9.706, 6.576], [3.821, 7.05, 8.955], [2.655, 2.458, 9.844], [0.384, 9.512, 10.136], [6.209, 3.472, 2.339], [3.578, 5.759, 4.438], [6.546, 2.453, 7.657]], "Ta": [[0.57, 4.44, 4.101], [0.189, 4.39, 0.884], [5.413, 0.904, 5.702]]}}, "structure_relaxed_by_dft": {"cubic_cell_side_angstrom": 10.298, "positions_angstrom": {"La": [[9.996, 2.569, 7.928], [7.385, 4.92, 9.673], [7.453, 4.938, 5.724], [0.2, 6.882, 8.102], [3.779, 4.235, 7.451], [8.629, 1.673, 4.1], [2.629, 8.1, 2.298], [6.105, 8.356, 4.08], [5.013, 0.548, 1.228]], "O": [[5.123, 1.625, 7.552], [2.089, 3.107, 3.627], [4.382, 9.665, 5.708], [1.495, 2.738, 0.721], [8.83, 5.078, 7.746], [6.346, 0.499, 4.078], [0.91, 5.594, 2.331], [1.338, 9.827, 1.137], [7.241, 7.413, 9.734], [6.789, 2.27, 1.416], [7.566, 2.078, 8.767], [6.884, 9.839, 6.591], [4.773, 8.829, 2.355], [9.302, 0.797, 6.621], [2.782, 6.625, 7.764], [3.643, 7.395, 4.764], [4.636, 2.957, 2.627], [7.097, 3.668, 3.655], [2.049, 2.695, 8.335], [2.039, 5.327, 5.016], [0.593, 0.431, 4.162], [9.993, 0.598, 9.585], [0.486, 8.185, 3.423], [4.095, 2.113, 5.064], [9.35, 5.73, 4.232], [9.218, 3.269, 10.241], [9.319, 0.908, 2.037], [6.593, 7.047, 6.181], [8.72, 8.523, 7.648], [1.177, 8.677, 9.021], [0.946, 5.18, 9.675], [6.135, 4.022, 7.72], [4.64, 4.98, 5.311], [9.498, 8.462, 0.396], [3.118, 0.894, 2.823], [4.53, 8.37, 8.243], [7.179, 9.887, 0.361], [9.97, 3.433, 5.466], [3.666, 5.775, 2.819], [8.991, 5.62, 1.019], [4.921, 5.861, 9.113], [3.701, 3.729, 9.993], [8.947, 9.147, 5.038], [10.075, 3.293, 2.717], [1.18, 8.691, 5.933], [7.03, 2.277, 6.084], [3.406, 1.103, 10.093], [7.693, 7.885, 2.148], [3.287, 7.098, 0.204], [6.005, 4.791, 1.416]], "Sc": [[3.083, 8.343, 6.471], [4.134, 5.262, 0.87], [6.61, 8.101, 7.82], [9.478, 6.857, 2.571], [1.022, 1.247, 2.263], [8.376, 1.346, 0.377]], "Si": [[0.297, 9.222, 4.659], [3.456, 2.287, 3.571], [7.842, 8.418, 0.588], [8.541, 9.702, 6.569], [3.848, 7.083, 8.972], [2.647, 2.478, 9.856], [0.393, 9.534, 10.132], [6.199, 3.466, 2.352], [3.54, 5.775, 4.45], [6.523, 2.445, 7.642]], "Ta": [[0.531, 4.412, 4.103], [0.189, 4.401, 0.861], [5.419, 0.89, 5.696]]}}, "run_times": ["a learned potential's quench at 7 K/ps in LAMMPS, 4 melts to a run, 4 runs (400 to 401 atoms): 3,427 to 4,144 s each on 4 vCPUs (AMD EPYC).", "a learned potential's quench of 6 small cells in LAMMPS (78 atoms): 211 s on 4 vCPUs (AMD EPYC).", "r²SCAN relaxation, 6 runs (78 to 80 atoms): 45 to 288 s each on 16 vCPUs (AMD EPYC, Intel Xeon).", "r²SCAN single point, 6 runs (78 to 80 atoms): 8 to 17 s each on 16 vCPUs (Intel Xeon).", "HSE06 single point, 6 runs (78 to 80 atoms): 16 to 48 s each on 16 vCPUs (AMD EPYC, Intel Xeon)."]}